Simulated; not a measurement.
{"material": "P-62m CaP(10-10) on F-43m CdTe(110)", "family": "junctions of semiconductors and insulators", "design": {"substrate": "CdTe", "film": "CaP", "fit": 1}, "method": "One abrupt interface between two stoichiometric slabs in vacuum, at 0 K, with the film strained to the substrate. Indices are on the axes of each space group's standard setting. Each crystal was relaxed beforehand in r²SCAN+rVV10 in VASP. The learned potential PET-MAD ranked its faces and endings, and with D3 chose the arrangement, and but for magnetic metals and some other magnets set the film's thinning and inner displacements and each slab's far face, which DFT holds as they are. r²SCAN+rVV10 in our DFT code (PAW, 480 eV, dipole correction) relaxed up to 6 Å on each side of the interface, and the same atoms of each slab alone, for up to three pairs of endings. The values are those of the pair with the highest work of separation less the cost of its two cuts, which is the potential's less what the bare slabs gain in DFT. Band edges are those of the unstrained bulk crystals in HSE06, plus any spin–orbit shift from r²SCAN in VASP, lined up by the atoms' potentials in each slab's middle, and followed to the interface along any field there.", "check_against_measurements": {"summary": "The valence offsets were compared with published measurements on 103 pairs, whatever face was measured, and the conduction offsets on 40, many of them derived from measured gaps. They were 0.91 and 0.93 eV off (root mean square). Half of the valence offsets were within 0.38 eV, but 19 missed by over 1 eV, and the worst by 3.9 eV. Sorted afterwards, those with a face that is said to be made neutral by a partly filled plane, or with a warning of a field, did no better than predicting no change, and those with a gap of over 6 eV were about 1.2 eV off. The work and the dipole are unchecked. About a fifth of the library was added after this comparison: most of its magnets, ordered alloys and semimetals, every crystal of over 24 atoms, and those with Pr, Nd or a noble gas.", "properties": {"valence offset": {"bar": "missed, with a mean error in a change of 0.92 eV, against a bar of 0.35 and 1.76 for predicting no change", "least_change_taken_as_resolved": "0.95 eV"}, "conduction offset": {"bar": "missed, with a mean error in a change of 0.70 eV, against a bar of 0.35 and 1.42 for predicting no change", "least_change_taken_as_resolved": "0.95 eV"}}}, "known_limit": "Our DFT code often warns that a k-mesh, which is shifted off Γ, lacks the crystal's symmetry. For 107 bulk crystals with that warning, the HSE06 gaps were within 0.1 eV of VASP's. Its effect on the slabs is untested.", "warnings": ["Nothing tests how far the two crystals would react in time, or whether this interface could be grown. Other faces, endings or oxygen contents can give very different values."], "caution": "Some of these results are doubtful; see the notes after them.", "substrate": {"formula": "CdTe", "space_group": "F-43m", "lattice_lengths_A": [6.527, 6.527, 6.527], "face": "(110)", "cells_in_the_ending": 1, "outer_planes_before_relaxing": "CdTe, CdTe at 2.3 Å", "on_the_relaxed_bare_face": "each element's outermost atom lies at a depth of 0.0 Å for Te and 0.8 Å for Cd", "hse06_gap_eV": 1.29, "r2scan_rvv10_gap_without_spin_orbit_coupling_eV": 1.17, "spin_orbit_coupling_included": true, "bare_ionisation_energy_eV": 5.45, "bare_electron_affinity_eV": 4.16}, "film": {"formula": "CaP", "space_group": "P-62m", "lattice_lengths_A": [7.626, 7.626, 5.704], "face": "(10-10)", "cells_in_the_ending": 1, "outer_planes_before_relaxing": "CaP₂, Ca at 0.3 Å, Ca₂P₂ at 2.4 Å", "on_the_relaxed_bare_face": "each element's outermost atom lies at a depth of 0.0 Å for Ca and 0.0 Å for P", "note": "The lattice lengths are the unstrained crystal's, and the bare levels the strained film's.", "hse06_gap_eV": 1.03, "r2scan_rvv10_gap_without_spin_orbit_coupling_eV": 0.59, "spin_orbit_coupling_included": false, "bare_ionisation_energy_eV": 3.37, "bare_electron_affinity_eV": 2.34}, "fit": "2 cells of CaP(10-10) on 3 of CdTe(110), with [1-210] along [1-1-2], in 90.4 Å² and 156 atoms; the film is strained by +4.8% and −0.9% in the plane and −1.3% along its normal", "values": {"valence_offset_eV": 0.86, "conduction_offset_eV": 0.59, "work_of_separation_J_per_m2": 0.91, "shortest_distance_across_A": 2.56, "interface_dipole_eV": -1.23, "alignment": "staggered (type II), with the lower conduction edge in CdTe and the higher valence edge in CaP"}, "standard_errors": {}, "definitions": {"valence_offset_eV": "The film's valence edge less the substrate's.", "conduction_offset_eV": "The film's conduction edge less the substrate's.", "work_of_separation_J_per_m2": "The energy to part the interface into two relaxed slabs, with the film still strained.", "shortest_distance_across_A": "The shortest distance between an atom of the substrate and one of the film.", "interface_dipole_eV": "How far joining raises the film's levels against the substrate's, from where a common vacuum level puts them."}, "search": ["the learned potential PET-MAD, with D3's dispersion, relaxed 32 placings, and has a work of separation of 0.96 J/m² for this one", "CdTe ends, before relaxing and in one cell of its face, in CdTe, CdTe at 2.3 Å", "CaP ends, before relaxing and in one cell of its face, in CaP₂, Ca at 0.3 Å, Ca₂P₂ at 2.4 Å"], "other_endings": [], "bonding": "shortest distance across 2.56 Å (P–Cd, the film's atom first); contacts within 1.17 times their covalent radii and 0.7 Å of both atoms' shortest: P–Cd 4.4 per nm² at 2.56–2.67 Å, Ca–Te 8.9 per nm² at 3.09–3.41 Å, Ca–Cd 2.2 per nm² at 3.16–3.65 Å", "structure": {"cell_A": [[4.615, 6.527, 0.0], [-9.23, 6.527, 0.0], [0.0, 0.0, 60.48]], "symbols": "Cd Te Cd Te Cd Te Cd Te Cd Te Cd Te Cd Te Cd Te Cd Te Cd Te Cd Te Cd Te Cd Te Cd Te Cd Te Cd Te Cd Te Cd Te Cd Te Cd Te Cd Te Cd Te Cd Te Cd Te Cd Te Cd Te Cd Te Cd Te Cd Te Cd Te Ca P P Ca Ca Ca P P Ca P P Ca Ca P P Ca Ca Ca P P Ca P P Ca Ca P P Ca Ca Ca P P Ca P P Ca Ca P P Ca Ca Ca P P Ca P P Ca Ca P P Ca Ca Ca P P Ca P P Ca Ca P P Ca Ca Ca P P Ca P P Ca Ca P P Ca Ca Ca P P Ca P P Ca Ca P P Ca Ca Ca P P Ca P P Ca", "substrate_atoms": 60, "positions_from_the_learned_potential_A": [[-2.31, 10.26, 7.68], [-4.62, 11.57, 6.87], [-4.62, 6.46, 9.29], [-2.31, 8.11, 9.42], [-2.31, 9.79, 11.68], [-4.62, 11.42, 11.68], [-4.62, 13.05, 13.99], [-2.31, 8.16, 13.99], [-2.31, 9.79, 16.3], [-4.62, 11.42, 16.3], [-4.62, 6.53, 18.6], [-2.31, 8.16, 18.6], [-2.31, 9.79, 20.91], [-4.62, 11.42, 20.91], [-4.62, 6.53, 23.22], [-2.31, 8.16, 23.22], [-2.59, 9.98, 25.41], [-4.51, 12.02, 25.79], [-3.82, 5.22, 28.14], [-2.97, 8.07, 27.57], [2.3, 3.73, 7.68], [-0.0, 5.04, 6.87], [-4.62, 12.99, 9.29], [-6.93, 8.11, 9.42], [2.31, 3.26, 11.68], [0.0, 4.9, 11.68], [0.0, 6.53, 13.99], [-6.92, 8.16, 13.99], [2.31, 3.26, 16.3], [0.0, 4.9, 16.3], [0.0, 0.0, 18.6], [-6.92, 8.16, 18.6], [-6.92, 9.79, 20.91], [0.0, 4.9, 20.91], [0.0, 0.0, 23.22], [-6.92, 8.16, 23.22], [2.45, 3.69, 25.29], [-0.37, 4.35, 25.09], [0.7, 1.21, 28.0], [-6.74, 9.87, 28.07], [-2.31, 3.73, 7.68], [-4.62, 5.04, 6.87], [-0.0, 6.46, 9.29], [2.3, 8.11, 9.42], [-2.31, 3.26, 11.68], [-4.62, 4.9, 11.68], [-4.62, 6.53, 13.99], [2.31, 8.16, 13.99], [-2.31, 3.26, 16.3], [-4.62, 4.9, 16.3], [0.0, 6.53, 18.6], [2.31, 8.16, 18.6], [-2.31, 3.26, 20.91], [-4.62, 4.9, 20.91], [0.0, 6.53, 23.22], [2.31, 8.16, 23.22], [-2.73, 2.65, 25.78], [-4.66, 4.69, 25.51], [-0.92, 6.48, 26.65], [1.37, 7.34, 27.89], [-3.04, 5.89, 53.61], [-3.2, 8.64, 53.57], [-0.39, 6.65, 53.58], [1.97, 8.08, 53.4], [-0.37, 4.76, 51.43], [-1.11, 8.62, 51.51], [-5.02, 5.05, 51.59], [-3.17, 3.74, 51.59], [2.1, 8.26, 49.47], [-3.13, 8.66, 49.34], [-0.41, 6.72, 49.34], [-3.25, 5.58, 49.19], [-0.95, 8.85, 47.31], [-5.43, 5.4, 47.16], [-2.71, 3.46, 47.16], [-0.2, 5.01, 47.02], [1.97, 8.05, 44.99], [-3.39, 5.38, 44.99], [-2.71, 8.32, 44.99], [-0.84, 7.03, 44.99], [-0.2, 5.01, 42.96], [-5.43, 5.4, 42.82], [-2.71, 3.46, 42.82], [-0.95, 8.85, 42.67], [-3.25, 5.58, 40.79], [-3.13, 8.66, 40.64], [-0.41, 6.72, 40.64], [2.11, 8.28, 40.5], [-0.34, 4.79, 38.47], [-1.09, 8.65, 38.47], [-5.01, 5.06, 38.47], [-3.14, 3.77, 38.47], [2.11, 8.28, 36.44], [-3.13, 8.66, 36.3], [-0.41, 6.72, 36.3], [-3.25, 5.58, 36.15], [-0.94, 8.83, 34.26], [-5.44, 5.39, 34.16], [-2.71, 3.47, 34.15], [-0.2, 5.02, 33.96], [1.95, 8.09, 31.97], [-3.34, 5.44, 32.02], [-2.69, 8.31, 31.92], [-0.8, 7.05, 31.89], [0.02, 4.97, 29.77], [-5.56, 5.33, 30.02], [-2.54, 3.67, 29.9], [-0.77, 8.97, 29.67], [1.58, 2.62, 53.61], [1.41, 5.38, 53.57], [-5.01, 9.92, 53.58], [-2.64, 11.35, 53.4], [-4.99, 8.03, 51.43], [3.5, 5.35, 51.51], [-0.41, 1.79, 51.59], [-7.79, 7.0, 51.59], [-2.51, 11.53, 49.47], [1.49, 5.4, 49.34], [-5.02, 9.98, 49.34], [1.36, 2.32, 49.19], [3.67, 5.58, 47.31], [-0.82, 2.14, 47.16], [-7.33, 6.72, 47.16], [-4.81, 8.28, 47.02], [-2.65, 11.32, 44.99], [1.22, 2.12, 44.99], [1.91, 5.06, 44.99], [-5.45, 10.29, 44.99], [-4.81, 8.28, 42.96], [-0.82, 2.14, 42.82], [-7.33, 6.72, 42.82], [3.67, 5.58, 42.67], [1.36, 2.32, 40.79], [1.49, 5.4, 40.64], [-5.02, 9.98, 40.64], [-2.51, 11.54, 40.5], [-4.96, 8.05, 38.47], [3.53, 5.38, 38.47], [-0.4, 1.8, 38.47], [-7.76, 7.03, 38.47], [-2.51, 11.54, 36.44], [1.49, 5.4, 36.3], [-5.02, 9.98, 36.3], [1.36, 2.32, 36.15], [3.66, 5.6, 34.28], [-0.83, 2.14, 34.14], [-7.32, 6.72, 34.16], [-4.82, 8.26, 34.0], [-2.73, 11.2, 32.11], [1.22, 2.14, 32.0], [1.92, 5.09, 31.97], [-5.5, 10.26, 31.99], [-4.98, 8.16, 29.96], [-0.84, 2.25, 29.92], [-7.42, 6.53, 30.02], [3.66, 5.68, 29.74]], "relaxed_positions_A": [[-2.31, 10.26, 7.68], [-4.62, 11.57, 6.87], [-4.62, 6.46, 9.29], [-2.31, 8.11, 9.42], [-2.31, 9.79, 11.68], [-4.62, 11.42, 11.68], [-4.62, 13.05, 13.99], [-2.31, 8.16, 13.99], [-2.31, 9.79, 16.3], [-4.62, 11.42, 16.3], [-4.62, 6.53, 18.6], [-2.31, 8.16, 18.6], [-2.31, 9.79, 20.91], [-4.62, 11.42, 20.91], [-4.62, 6.53, 23.22], [-2.31, 8.16, 23.22], [-2.59, 9.99, 25.41], [-4.53, 11.99, 25.76], [-3.79, 5.21, 28.16], [-2.99, 8.08, 27.55], [2.3, 3.73, 7.68], [-0.0, 5.04, 6.87], [-4.62, 12.99, 9.29], [-6.93, 8.11, 9.42], [2.31, 3.26, 11.68], [0.0, 4.9, 11.68], [0.0, 6.53, 13.99], [-6.92, 8.16, 13.99], [2.31, 3.26, 16.3], [0.0, 4.9, 16.3], [0.0, 0.0, 18.6], [-6.92, 8.16, 18.6], [-6.92, 9.79, 20.91], [0.0, 4.9, 20.91], [0.0, 0.0, 23.22], [-6.92, 8.16, 23.22], [2.44, 3.69, 25.3], [-0.36, 4.35, 25.06], [0.72, 1.22, 28.02], [-6.74, 9.88, 28.08], [-2.31, 3.73, 7.68], [-4.62, 5.04, 6.87], [-0.0, 6.46, 9.29], [2.3, 8.11, 9.42], [-2.31, 3.26, 11.68], [-4.62, 4.9, 11.68], [-4.62, 6.53, 13.99], [2.31, 8.16, 13.99], [-2.31, 3.26, 16.3], [-4.62, 4.9, 16.3], [0.0, 6.53, 18.6], [2.31, 8.16, 18.6], [-2.31, 3.26, 20.91], [-4.62, 4.9, 20.91], [0.0, 6.53, 23.22], [2.31, 8.16, 23.22], [-2.76, 2.68, 25.79], [-4.68, 4.72, 25.5], [-0.94, 6.49, 26.64], [1.38, 7.32, 27.85], [-3.04, 5.88, 53.64], [-3.2, 8.63, 53.6], [-0.39, 6.65, 53.61], [1.97, 8.08, 53.43], [-0.37, 4.76, 51.45], [-1.11, 8.61, 51.53], [-5.02, 5.04, 51.62], [-3.17, 3.73, 51.62], [2.1, 8.26, 49.49], [-3.13, 8.66, 49.37], [-0.4, 6.71, 49.37], [-3.25, 5.58, 49.22], [-0.94, 8.84, 47.33], [-5.43, 5.39, 47.19], [-2.71, 3.45, 47.18], [-0.2, 5.01, 47.04], [1.97, 8.05, 45.02], [-3.39, 5.38, 45.02], [-2.7, 8.32, 45.02], [-0.84, 7.02, 45.02], [-0.2, 5.01, 42.99], [-5.43, 5.39, 42.85], [-2.71, 3.45, 42.85], [-0.94, 8.84, 42.7], [-3.25, 5.58, 40.81], [-3.13, 8.66, 40.67], [-0.4, 6.71, 40.66], [2.11, 8.27, 40.52], [-0.34, 4.78, 38.5], [-1.08, 8.64, 38.5], [-5.01, 5.05, 38.5], [-3.14, 3.76, 38.5], [2.11, 8.27, 36.47], [-3.13, 8.66, 36.33], [-0.4, 6.71, 36.33], [-3.25, 5.58, 36.18], [-0.94, 8.83, 34.28], [-5.43, 5.38, 34.18], [-2.7, 3.46, 34.16], [-0.19, 5.02, 33.98], [1.94, 8.09, 32.0], [-3.35, 5.43, 32.02], [-2.69, 8.3, 31.93], [-0.8, 7.05, 31.89], [0.02, 4.95, 29.8], [-5.55, 5.31, 30.02], [-2.54, 3.66, 29.91], [-0.76, 8.96, 29.66], [1.58, 2.62, 53.64], [1.41, 5.37, 53.6], [-5.0, 9.91, 53.61], [-2.64, 11.34, 53.43], [-4.99, 8.02, 51.45], [3.51, 5.35, 51.53], [-0.41, 1.78, 51.62], [-7.78, 7.0, 51.62], [-2.51, 11.52, 49.49], [1.49, 5.39, 49.37], [-5.02, 9.98, 49.37], [1.36, 2.31, 49.22], [3.67, 5.58, 47.33], [-0.82, 2.13, 47.19], [-7.33, 6.71, 47.18], [-4.81, 8.27, 47.04], [-2.65, 11.31, 45.02], [1.22, 2.11, 45.02], [1.91, 5.05, 45.02], [-5.45, 10.29, 45.02], [-4.81, 8.27, 42.99], [-0.82, 2.13, 42.85], [-7.33, 6.71, 42.85], [3.67, 5.58, 42.7], [1.36, 2.31, 40.81], [1.49, 5.39, 40.67], [-5.02, 9.98, 40.66], [-2.5, 11.53, 40.52], [-4.96, 8.05, 38.5], [3.53, 5.38, 38.5], [-0.4, 1.79, 38.5], [-7.76, 7.02, 38.5], [-2.51, 11.54, 36.47], [1.49, 5.39, 36.33], [-5.02, 9.98, 36.33], [1.36, 2.31, 36.18], [3.67, 5.59, 34.31], [-0.82, 2.14, 34.16], [-7.31, 6.72, 34.17], [-4.81, 8.26, 34.01], [-2.71, 11.2, 32.12], [1.22, 2.13, 32.01], [1.94, 5.09, 31.98], [-5.49, 10.27, 32.0], [-4.97, 8.16, 29.98], [-0.83, 2.24, 29.94], [-7.4, 6.52, 30.01], [3.67, 5.68, 29.74]], "largest_force_eV_per_A": 0.022}, "notes_on_the_results": {"warnings": ["The slab of CaP carries a field, by which its levels are put 0.12 eV higher at the interface than in its middle. The values are less sure for that.", "Alone, the slab of CaP has states deep in its gap, as a face that isn't fully reconstructed does. Its bare levels, the dipole and the work may therefore be far from a real surface's, and so may the line-up where the crystals hardly bond.", "The joined cell has rearranged, moving an atom of Te in CdTe by 1.8 Å, and another search could end elsewhere."]}, "run_times": ["structure search with the learned potential PET-MAD and D3 (156 atoms): 194 s on 16 vCPUs (Intel Xeon).", "r²SCAN+rVV10 potentials and edges of a bulk crystal in our DFT code, 2 runs (2 to 12 atoms): 4 to 6 s each on 16 vCPUs (AMD EPYC).", "HSE06 band edges of a bulk crystal in our DFT code, 2 runs (2 to 12 atoms): 9 to 13 s each on 16 vCPUs (AMD EPYC).", "r²SCAN+rVV10 relaxation of a slab in our DFT code, 3 runs (60 to 156 atoms): 31 to 888 s each on 16 vCPUs (AMD EPYC, Intel Xeon).", "r²SCAN+rVV10 single point of a slab in our DFT code, 3 runs (60 to 156 atoms): 34 to 786 s each on 16 vCPUs (AMD EPYC, Intel Xeon)."]}